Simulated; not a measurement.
{"formula": "Mg3TiPt4", "space_group": "Pmma", "property": "orbital make-up of the electronic states", "method": {"name": "r²SCAN, with Löwdin's projections of the states", "program": "our DFT code", "known_error": "In our tests on 61 crystals, our DFT code and VASP agreed within 0.05 eV on a centre and 1 point on a share nine times in ten, but another choice of orbitals often changes a share by 10 to 60% of itself, and typically moves a centre by 0.1 eV, or by 0.3 for an early metal's d and 0.7 for a metal's p."}, "notes": ["Our DFT code projects the states on free atoms' orbitals, made orthogonal by Löwdin's method, and our own script averages over energy, so counts and shares are approximate.", "A shell's centre is the mean energy of the middle 80% of its filled states, over all its element's atoms, and its marks are the means around their 10% and 90% points. Its count includes its share of the bonds, so a formally empty shell has one too.", "Energies are from the Fermi level, and states are counted down to −12 eV, or −17 for Ti 3d. A shell may have gaps between its marks, so its centre is a mean and needn't be a level. Weight in a distant band can pull a mark far out, and the centre too.", "Densities of states are of both spins, and are converged to about 5%, except beside narrow peaks and in dips. Those at the Fermi level are averaged over about 0.1 eV, so beside a steep edge they take in its tail.", "The rest of the states lies in shells that aren't named, such as most elements' outer s, or in no orbital, as between the atoms. Most metals' empty p shells aren't projected on, so their neighbours' counts and shares take in part of that weight.", "These states are calculated without spin–orbit coupling, which would split Pt 5d."], "caution": "The crystal's structure or ground state is in some doubt; see the notes after the results.", "values": {"filled_shells": {"Ti 3d": {"electrons_per_atom": 2.8, "centre_eV": -2.77, "lower_mark_eV": -5.3, "upper_mark_eV": -0.4}, "Pt 5d": {"electrons_per_atom": 9.2, "centre_eV": -3.67, "lower_mark_eV": -5.3, "upper_mark_eV": -2.0}}, "states_at_the_fermi_level_per_eV_per_atom": 0.36, "mean_states_per_eV_per_atom_in_ranges_from_the_fermi_level": {"−1.5 to 0 eV": 0.36, "−0.3 to 0 eV": 0.33, "0 to 0.3 eV": 0.38, "0 to 1.5 eV": 0.58}, "shares_at_the_fermi_level_percent": {"Ti 3d": 38, "Pt 5d": 22, "the rest": 39}, "states_at_the_fermi_level_per_eV_per_atom_of_its_element": {"Ti 3d": 1.09, "Pt 5d": 0.16}}, "structure": {"cell": {"a": 9.153, "b": 5.851, "c": 4.634}, "sites": [["Mg", "2a", 0, 0, 0], ["Mg", "2e", 0.25, 0, 0.4342], ["Mg", "2f", 0.25, 0.5, 0.4371], ["Ti", "2b", 0, 0.5, 0], ["Pt", "4h", 0, 0.2528, 0.5], ["Pt", "4k", 0.25, 0.2526, 0.9285]], "relaxed_in": "r²SCAN", "starting_structure": "a guess, made by putting other elements into another crystal's structure, and relaxing or resizing it with learned potentials"}, "ground_state": {"method": "r²SCAN", "program": "our DFT code", "energy_above_hull_meV_per_atom": 5, "magnetic_order": "none"}, "notes_on_the_results": {"notes": ["Within 1.5 eV of the Fermi level the density of states, per eV and atom and averaged over about 0.1 eV, is highest (0.96) at the upper end of that range. Within 1.5 eV of the Fermi level it is lowest (0.31) at −0.30 eV.", "The remaining notes are on the crystal's structure and ground state.", "Learned potentials relaxed some other structures of this formula and put them higher, and DFT didn't calculate them, so one may still be lower."]}, "run_times": {"this_property": ["Our DFT code, r²SCAN single point with density of states (16 atoms, 192 k-points, 1,078-point k-mesh for the density of states): 64 s on 16 vCPUs (Intel Xeon)."]}}